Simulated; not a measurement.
{"formula": "Gd6UO12", "space_group": "R-3", "property": "orbital make-up of the electronic states", "method": {"name": "r²SCAN, with Löwdin's projections of the states", "program": "our DFT code", "known_error": "In our tests on 61 crystals, our DFT code and VASP agreed within 0.05 eV on a centre and 1 point on a share nine times in ten, but another choice of orbitals often changes a share by 10 to 60% of itself, and typically moves a centre by 0.1 eV, or by 0.3 for an early metal's d and 0.7 for a metal's p."}, "notes": ["Our DFT code projects the states on free atoms' orbitals, made orthogonal by Löwdin's method, and our own script averages over energy, so counts and shares are approximate.", "A shell's centre is the mean energy of the middle 80% of its filled states, over all its element's atoms, and its marks are the means around their 10% and 90% points. Its count includes its share of the bonds, so a formally empty shell has one too.", "What a shell has below the lowest energy that is counted, as in the 2s bands of N, O and F, is left out, so its count can be short.", "r²SCAN puts Gd's filled 4f states about 3 eV too high, and its empty ones too low.", "Energies are from the valence-band top, and states are counted down to −12 eV. A shell may have gaps between its marks, so its centre is a mean and needn't be a level. Weight in a distant band can pull a mark far out, and the centre too.", "In reality the 5f states of U are much changed by spin–orbit coupling and by correlation, which are left out, so their figures are only a rough guide.", "The shares of the highest filled and the lowest empty state are means over any states that are degenerate with them. Those within 0.3 eV can differ, since a flatter band nearby can outweigh that state.", "The rest of the states lies in shells that aren't named, such as most elements' outer s, or in no orbital, as between the atoms. Most metals' empty p shells aren't projected on, so their neighbours' counts and shares take in part of that weight.", "The d shells of Gd and U are wide enough to take in part of the neighbours' states, so their weight in the filled states can be too high.", "These states are calculated without spin–orbit coupling, which would split Gd 4f.", "The remaining notes are on the crystal's structure and ground state.", "The gap in r²SCAN is typically 20 to 30% too narrow, by our tests.", "With spin–orbit coupling a gap in r²SCAN is usually too narrow, so it needn't be nearer the real one than the gap without.", "r²SCAN can choose the wrong magnetic order, or give one to a crystal that really has none."], "structure": {"cell": {"a": 10.075, "c": 9.522}, "sites": [["Gd", "18f", 0.0399, 0.2524, 0.6427], ["U", "3a", 0, 0, 0], ["O", "18f", 0.0321, 0.2217, 0.3991], ["O", "18f", 0.0378, 0.1947, 0.8889]], "relaxed_in": "r²SCAN", "starting_structure": "a guess, made by putting other elements into another crystal's structure, and relaxing or resizing it with learned potentials"}, "values": {"filled_shells": {"Gd 5d": {"electrons_per_atom": 1.2, "centre_eV": -2.28, "lower_mark_eV": -3.5, "upper_mark_eV": -1.0}, "Gd 4f": {"electrons_per_atom": 7.1, "centre_eV": -2.08, "lower_mark_eV": -2.5, "upper_mark_eV": -1.3}, "U 6d": {"electrons_per_atom": 1.7, "centre_eV": -3.53, "lower_mark_eV": -3.9, "upper_mark_eV": -2.3}, "U 5f": {"electrons_per_atom": 2.4, "centre_eV": -2.08, "lower_mark_eV": -3.1, "upper_mark_eV": -0.7}, "O 2p": {"electrons_per_atom": 4.8, "centre_eV": -1.9, "lower_mark_eV": -3.4, "upper_mark_eV": -0.5}}, "shares_within_0.3_eV_of_the_valence_band_top_percent": {"O 2p": 80, "Gd 4f": 13, "Gd 5d": 3, "U 5f": 1, "the rest": 3}, "shares_within_0.3_eV_of_the_conduction_band_bottom_percent": {"U 5f": 98, "O 2p": 1, "Gd 5d": 1}, "shares_of_the_highest_filled_state_percent": {"O 2p": 81, "Gd 4f": 13, "Gd 5d": 2, "U 5f": 1, "the rest": 3}, "shares_of_the_lowest_empty_state_percent": {"U 5f": 98, "Gd 5d": 1, "the rest": 1}}, "ground_state": {"method": "r²SCAN", "program": "our DFT code", "energy_above_hull_meV_per_atom": 0, "magnetic_order": "antiferromagnetic"}, "run_times": {"this_property": ["Our DFT code, r²SCAN single point with density of states (19 atoms, 4×4×4 k-mesh, 9×9×9 k-mesh for the density of states, spin-polarised): 3.2 min on 16 vCPUs (Intel Xeon)."]}}